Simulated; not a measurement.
{"series": "Single impacts of Ar on graphite(0001), at 60° from the normal, aimed at point 6 of an evenly scattered sequence", "what_changes": "the impact's energy", "about": "These values are gathered from the members' own records, and the series may have further members that aren't given here. A pair of members is compared in the methods that have both. The methods disagree on it if two put it in opposite orders, each by more than any stated margin, and it's otherwise too close to tell if one is within that margin. Signs are counted likewise. A percentage is null where the mean size is within the margin. Agreement between methods doesn't show that they're right.", "quantities": [{"quantity": "the share of its energy that the projectile takes away, in %", "methods_and_checks": ["Each value is from one trajectory of a neutral atom into a slab at rest, by Born–Oppenheimer dynamics in VASP in the functional that is named. In r²SCAN this method passed our check against measured scattering and trapping of noble gases on graphite, which doesn't test damage or sputtering. The periodic cells are small, which can change what leaves and the damage. Such cells were tested against much larger ones with Ar, on a learned potential. Where either cell lost an atom off its top, both lost as many in about 70%. The counts of broken bonds differed by 28% of their mean. Bonds are judged by distance."], "members": [{"member": "5 eV", "note": "In r²SCAN: The Ar is reflected, and keeps 3.79 eV (75.8% of its energy). Nothing else leaves within 239 fs. No bond is left broken or new. Its own record lists a doubt.", "r²SCAN": 75.8}, {"member": "14 eV", "note": "In r²SCAN: The Ar is reflected, and keeps 9.45 eV (67.5% of its energy). Nothing else leaves within 194 fs. No bond is left broken or new. Its own record lists a doubt.", "r²SCAN": 67.5}]}, {"quantity": "the projectile's greatest depth beneath the host's highest atom, in Å", "methods_and_checks": ["Each value is from one trajectory of a neutral atom into a slab at rest, by Born–Oppenheimer dynamics in VASP in the functional that is named. In r²SCAN this method passed our check against measured scattering and trapping of noble gases on graphite, which doesn't test damage or sputtering."], "members": [{"member": "5 eV", "note": "Its own record lists a doubt.", "r²SCAN": -2.26}, {"member": "14 eV", "note": "Its own record lists a doubt.", "r²SCAN": -1.91}]}, {"quantity": "the greatest kinetic energy of any of the slab's atoms, in eV", "methods_and_checks": ["Each value is from one trajectory of a neutral atom into a slab at rest, by Born–Oppenheimer dynamics in VASP in the functional that is named. In r²SCAN this method passed our check against measured scattering and trapping of noble gases on graphite, which doesn't test damage or sputtering."], "members": [{"member": "5 eV", "note": "Its own record lists a doubt.", "r²SCAN": 0.24}, {"member": "14 eV", "note": "Its own record lists a doubt.", "r²SCAN": 0.71}]}, {"quantity": "the potential energy at the step with the greatest force on the projectile, in eV", "methods_and_checks": ["Single points in VASP on structures from one r²SCAN trajectory for each member, counted from the slab at rest and the projectile far away. All the methods share those structures, and what an impact leaves is partly chance, so their agreement doesn't make a jump between members a trend. No such energy has been checked against a measurement."], "members": [{"member": "5 eV", "note": "Its own record lists a doubt.", "r²SCAN": 0.95, "r²SCAN+rVV10": 0.86, "PBEsol": 0.89, "RPBE": 1.12}, {"member": "14 eV", "note": "Its own record lists a doubt.", "r²SCAN": 2.48, "r²SCAN+rVV10": 2.34, "PBEsol": 2.26, "RPBE": 2.77}], "agreement": {"margin": 0.2, "all methods": {"on_each_member's_sign": {"agree": 2, "disagree": 0}, "on_each_pair's_order": {"agree": 1, "disagree": 0}}, "r²SCAN+rVV10 against r²SCAN": {"on_each_member's_sign": {"agree": 2, "disagree": 0}, "on_each_pair's_order": {"agree": 1, "disagree": 0}, "mean_difference": -0.115, "mean_absolute_difference_as_percent_of_the_mean_size": 6.7, "mean_absolute_difference_in_changes_between_members_as_percent_of_their_mean_size": 3.3}, "PBEsol against r²SCAN": {"on_each_member's_sign": {"agree": 2, "disagree": 0}, "on_each_pair's_order": {"agree": 1, "disagree": 0}, "mean_difference": -0.14, "mean_absolute_difference_as_percent_of_the_mean_size": 8.2, "mean_absolute_difference_in_changes_between_members_as_percent_of_their_mean_size": 10.5}, "RPBE against r²SCAN": {"on_each_member's_sign": {"agree": 2, "disagree": 0}, "on_each_pair's_order": {"agree": 1, "disagree": 0}, "mean_difference": 0.23, "mean_absolute_difference_as_percent_of_the_mean_size": 13.4, "mean_absolute_difference_in_changes_between_members_as_percent_of_their_mean_size": 7.8}}}]}